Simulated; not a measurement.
{"series": "Local modes of v_N–H_i(0) across hosts", "what_changes": "the host", "about": "These values are gathered from the members' own records, and the series may have further members that aren't given here. A pair of members is compared in the methods that have both. The methods disagree on it if two put it in opposite orders, each by more than any stated margin, and it's otherwise too close to tell if one is within that margin. Signs are counted likewise. A percentage is null where the mean size is within the margin. Agreement between methods doesn't show that they're right.", "quantities": [{"quantity": "the harmonic wavenumber of the highest local vibrational mode of the defect's light atoms and their neighbours, in cm⁻¹", "methods_and_checks": ["Plane-wave PAW DFT in VASP, by finite displacements, in cells of 64 to 224 sites. Each method relaxes the defect itself, on one fixed lattice. A mode counts as local only outside the host's phonon bands, so a defect with none may still vibrate faster than one whose mode lies in a gap between them. Another method's value is for the mode that is highest in r²SCAN, though it may not be that method's own highest. It's r²SCAN's value times their ratio, which may be from a smaller cell or fewer k-points. A small v is a vacancy. For modes of H, r²SCAN passed a check against 43 measured lines, mostly stretches, in Si, Ge, III–V and II–VI compounds and oxides. Taking the anharmonic fundamental where one is given, it was 3.3% off on average and 12% at worst, and its changes between defects in one host were 15% off, with the right sign in all 61 that were over 3%. Ten of those stretches have only a harmonic value, which was 5% too high on average. With the same anharmonic shifts, HSE06 was about 4% off (mostly too high), PBEsol 6% (mostly too low) and RPBE 3%."], "members": [{"member": "bulk hexagonal BN", "note": "In r²SCAN it lies 74% above the host's phonon bands. The light atom with the largest share is H (92%), which is nearest to B at 1.18 Å.", "r²SCAN": 2679.0, "HSE06": 2701.0, "PBEsol": 2548.0, "RPBE": 2634.0}, {"member": "cubic BN", "note": "In r²SCAN it lies 146% above the host's phonon bands. The light atom with the largest share is H (93%), which is nearest to B at 1.10 Å.", "r²SCAN": 3234.0, "HSE06": 3230.0, "PBEsol": 3100.0, "RPBE": 3180.0}, {"member": "wurtzite AlN", "note": "In r²SCAN it lies 146% above the host's phonon bands. The light atom with the largest share is H (98%), which is nearest to Al at 1.63 Å and Al at 1.63 Å.", "r²SCAN": 2210.0, "HSE06": 2179.0, "PBEsol": 2109.0, "RPBE": 2158.0}, {"member": "wurtzite GaN", "note": "In r²SCAN it lies 141% above the host's phonon bands. The light atom with the largest share is H (98%), which is nearest to Ga at 1.66 Å and Ga at 1.68 Å.", "r²SCAN": 1788.0, "HSE06": 1750.0, "PBEsol": 1735.0, "RPBE": 1790.0}], "agreement": {"margin": 10.0, "all methods": {"on_each_member's_sign": {"agree": 4, "disagree": 0}, "on_each_pair's_order": {"agree": 6, "disagree": 0}}, "HSE06 against r²SCAN": {"on_each_member's_sign": {"agree": 4, "disagree": 0}, "on_each_pair's_order": {"agree": 6, "disagree": 0}, "mean_difference": -12.8, "mean_absolute_difference_as_percent_of_the_mean_size": 1.0, "mean_absolute_difference_in_changes_between_members_as_percent_of_their_mean_size": 4.3}, "PBEsol against r²SCAN": {"on_each_member's_sign": {"agree": 4, "disagree": 0}, "on_each_pair's_order": {"agree": 6, "disagree": 0}, "mean_difference": -105.0, "mean_absolute_difference_as_percent_of_the_mean_size": 4.2, "mean_absolute_difference_in_changes_between_members_as_percent_of_their_mean_size": 5.7}, "RPBE against r²SCAN": {"on_each_member's_sign": {"agree": 4, "disagree": 0}, "on_each_pair's_order": {"agree": 6, "disagree": 0}, "mean_difference": -37.2, "mean_absolute_difference_as_percent_of_the_mean_size": 1.5, "mean_absolute_difference_in_changes_between_members_as_percent_of_their_mean_size": 3.6}}}]}